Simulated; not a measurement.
{"formula": "Sc3Sn5", "space_group": "Fddd", "property": "plasma frequency and Fermi velocity", "method": {"name": "r²SCAN", "program": "The DFT code and BoltzTraP2 26.3.1", "known_error": "In our tests on 28 metals, its plasma frequencies missed the measured ones by 13% in the median and were mostly too high, most of all in the magnets Fe and FeSn, at 1.7 and 2.6 times the measured."}, "notes": ["BoltzTraP2 interpolated the bands from 1781 irreducible k-points. The sums over the Fermi surface are at 300 K, without spin–orbit coupling. The plasma frequency is Drude's, unscreened. All electrons are taken to have one mean free path λ, which isn't calculated. Correlations that make electrons heavier are left out."], "structure": {"origin_choice": 2, "cell": {"a": 5.905, "b": 15.385, "c": 17.345}, "sites": [["Sc", "8a", 0.125, 0.125, 0.125], ["Sc", "16g", 0.125, 0.125, 0.453], ["Sn", "8b", 0.125, 0.125, 0.625], ["Sn", "32h", 0.0774, 0.0315, 0.2995]], "relaxed_in": "r²SCAN", "starting_structure": "a guess, made by putting other elements into a known structure and scaling its cell"}, "values": {"plasma_frequency_eV": 2.67, "rms_fermi_velocity_1e5_m_per_s": 3.94, "resistivity_times_mean_free_path_1e-16_ohm_m2": 29.0, "lowest_plasma_frequency_eV": 2.54, "highest_plasma_frequency_eV": 2.84, "resistivity_times_mean_free_path_along_best_axis_1e-16_ohm_m2": 26.5, "resistivity_times_mean_free_path_along_worst_axis_1e-16_ohm_m2": 32.1}, "ground_state": {"method": "r²SCAN", "program": "dft", "energy_above_hull_meV_per_atom": 144, "magnetic_order": "none"}, "notes_on_the_results": {"notes": ["The plasma frequency is 2.84 eV along a, 2.62 along b and 2.54 along c, with a root mean square of 2.67. On their own k-mesh, these sums have 0.43 states per eV and atom at the Fermi level.", "The resistivity times λ is 26.5 × 10⁻¹⁶ Ω m² along a, 28.9 along b and 32.1 along c, with a harmonic mean of 29.0.", "The remaining notes are on the crystal's structure and ground state.", "The crystal's relaxation began in space group Fdd2 with 16 atoms in the primitive cell, and ended within 0.03 Å of the higher symmetry of space group Fddd."]}, "run_times": {"this_property": ["r²SCAN single point with band energies, 10 runs (16 atoms, 160 k-points): from 29 s (bands at 44 k-points) to 3.4 min (bands at 891 k-points) on 16 vCPUs, summing to 16 min.", "BoltzTraP2, band interpolation and Boltzmann transport, 5 runs (16 atoms, 7 bands): from 3 s (44 irreducible k-points) to 29 s (1,781 irreducible k-points) on 4 vCPUs (AMD EPYC), summing to 50 s.", "Together these used 4.4 vCPU-hours."]}}